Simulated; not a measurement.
{"title": "A metal's adatom takes a ligand from the terrace and desorbs (the metal and its face: Cu on Cu(111); the element that it takes: I; the atoms of that element that it already has: 1; its other ligands, which are O atoms: 0; the atoms of that element on the cell's terrace: 4)", "sort": "a metal's adatom takes a ligand from the terrace and desorbs", "series": [{"series": "A metal's adatom takes a ligand from the terrace and desorbs (the element that it takes: I; the atoms of that element that it already has: 1; its other ligands, which are O atoms: 0; the atoms of that element on the cell's terrace: 4)", "what_changes": "the metal and its face", "here": "Cu on Cu(111)"}, {"series": "A metal's adatom takes a ligand from the terrace and desorbs (the metal and its face: Cu on Cu(111); the atoms of that element that it already has: 1; its other ligands, which are O atoms: 0; the atoms of that element on the cell's terrace: 4)", "what_changes": "the element that it takes", "here": "I"}, {"series": "A metal's adatom takes a ligand from the terrace and desorbs (the metal and its face: Cu on Cu(111); the element that it takes: I; the atoms of that element that it already has: 1; its other ligands, which are O atoms: 0)", "what_changes": "the atoms of that element on the cell's terrace", "here": 4}], "method": "The structures were to be converged with r²SCAN+rVV10 on a slab, in the DFT code, after any search for them with a learned potential.", "no_result": "The step wasn't searched, since each of the site's lowest forms in a learned potential lost or gained a ligand, or rearranged otherwise, as DFT relaxed it.", "run_times": ["search for an adatom's site with the learned potential PET-MAD and D3(BJ), 2 runs (70 atoms): 949 to 1,008 s each on 16 vCPUs (AMD EPYC).", "r²SCAN+rVV10 relaxation, with the learned potential PET-MAD choosing the steps, 2 runs (70 atoms): 862 to 941 s each on 16 vCPUs (AMD EPYC, Intel Xeon).", "r²SCAN+rVV10 single point, with a search for lower electronic states, 2 runs (70 atoms): 524 to 944 s each on 16 vCPUs (AMD EPYC, Intel Xeon).", "r²SCAN+rVV10 relaxations of a molecule in the DFT code, from several shapes and spins (3 atoms): 856 s on 8 vCPUs (AMD EPYC)."]}